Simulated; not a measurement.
{"material": "Fm-3m DyH₂(111) on R-3m RbYS₂(10-14)", "family": "metals on semiconductors and insulators", "design": {"substrate": "RbYS2", "film": "DyH2", "fit": 1}, "method": "One abrupt interface between two stoichiometric slabs in vacuum, at 0 K, with the film strained to the substrate. Indices are on the axes of each space group's standard setting. Each crystal was relaxed beforehand in r²SCAN+rVV10 in VASP. The learned potential PET-MAD ranked its faces and endings, and with D3 chose the arrangement, and but for magnetic metals and some other magnets set the film's thinning and inner displacements and each slab's far face, which DFT holds as they are. r²SCAN+rVV10 in our DFT code (PAW, 480 eV, dipole correction) relaxed up to 6 Å on each side of the interface, and the same atoms of each slab alone, for up to three pairs of endings. The values are those of the pair with the highest work of separation less the cost of its two cuts, which is the potential's less what the bare slabs gain in DFT. Band edges are those of the unstrained bulk crystals in HSE06, plus any spin–orbit shift from r²SCAN in VASP, lined up by the atoms' potentials in each slab's middle, and followed to the interface along any field there.", "check_against_measurements": {"summary": "The barriers were compared with published measurements on 249 pairs, whatever face was measured and with a pair's two barriers related by its measured gap, and were 0.45 eV off for electrons and 0.53 for holes (root mean square), with the largest misses on wide gaps. Their differences between two substrates under one metal beat predicting none, though for electrons only narrowly without the gaps of over 5 eV, but those between two metals on one substrate didn't: they were 0.44 eV off against 0.38, though 70% of those measured at 0.2 eV or more had the right sign. The works were compared with those of 62 pairs, mostly from liquid drops on ceramics or glass and then raised by 28% (the median by which the solid metals' calculated surface energies exceed their liquids' measured surface tensions), and were 0.76 J/m² too high on average, most of all on nitrides, SiC and diamond, and their differences were worse than predicting none (1.04 against 0.54 J/m²). The dipole is unchecked. Where two metals' barriers were calculated to differ by 0.65 eV or more, the measured difference was typically a third of that, so a ranking of metals is the calculation's, and may not hold in real contacts. The 25 electron barriers that were calculated at 0.6 eV or less, with 1.5 eV or more for holes, were 0.5 eV too low on average. About a fifth of the library was added after this comparison: most of its magnets, ordered alloys and semimetals, every crystal of over 24 atoms, and those with Pr, Nd or a noble gas. Eleven electron barriers with those metals, seven of them Cr's, were then 0.77 eV off, or 0.43 without Cr on BN, which was 2.2 eV too low. Three more were stopped unfinished.", "properties": {"electron barrier": {"bar": "missed, with an error in a change of substrate of 0.63 eV, against a bar of 0.40 and 1.31 for predicting no change", "least_change_taken_as_resolved": "0.65 eV"}, "hole barrier": {"bar": "missed, with an error in a change of substrate of 0.80 eV, against a bar of 0.40 and 1.71 for predicting no change", "least_change_taken_as_resolved": "0.8 eV"}}, "failed": {"a barrier's change between two metals on one substrate": "an error of 0.44 eV, against a bar of 0.40 and 0.38 for predicting no change", "work of separation": "an error in a change of 1.04 J/m², against a bar of 0.45 and 0.54 for predicting no change"}}, "known_limit": "Against measurements of liquid metals on crystals with a gap, this method's works of separation did worse than predicting no change. They are those of ideal, clean faces, and can be many times the measured ones, above all on diamond, SiC and nitrides. Where our DFT code holds a lanthanide's 4f shell in the core, it uses pslibrary's PAW files with an added f projector. That projector was set by agreement with VASP, so a repeat in VASP isn't wholly independent. Our DFT code often warns that a k-mesh, which is shifted off Γ, lacks the crystal's symmetry. For 107 bulk crystals with that warning, the HSE06 gaps were within 0.1 eV of VASP's. Its effect on the slabs is untested.", "warnings": ["The 4f electrons of Dy are held in the core, as for a trivalent atom, by pslibrary's PAW files with an added f projector that was set by agreement with VASP.", "Nothing tests how far the two crystals would react in time, or whether this interface could be grown. Other faces, endings or oxygen contents can give very different values."], "caution": "Some of these results are doubtful; see the notes after them.", "substrate": {"formula": "RbYS2", "space_group": "R-3m", "lattice_lengths_A": [4.047, 4.047, 22.85], "face": "(10-14)", "cells_in_the_ending": 1, "outer_planes_before_relaxing": "RbYS, S at 0.4 Å, RbYS at 3.1 Å", "on_the_relaxed_bare_face": "each element's outermost atom lies at a depth of 0.0 Å for Rb, 0.1 Å for S and 0.5 Å for Y", "hse06_gap_eV": 3.22, "r2scan_rvv10_gap_without_spin_orbit_coupling_eV": 2.65, "spin_orbit_coupling_included": true, "bare_ionisation_energy_eV": 5.15, "bare_electron_affinity_eV": 1.93}, "film": {"formula": "DyH2", "space_group": "Fm-3m", "lattice_lengths_A": [5.168, 5.168, 5.168], "face": "(111)", "cells_in_the_ending": 1, "outer_planes_before_relaxing": "H, Dy at 0.7 Å, H at 1.5 Å, H at 3.0 Å", "on_the_relaxed_bare_face": "each element's outermost atom lies at a depth of 0.0 Å for H and 0.9 Å for Dy", "note": "The lattice lengths are the unstrained crystal's, and the bare levels the strained film's.", "bare_work_function_eV": 2.89}, "fit": "12 cells of DyH₂(111) on 4 of RbYS₂(10-14), with [3-2-1] along [3-2-1-1], in 144.7 Å² and 256 atoms; the film is strained by +3.4% and +0.8% in the plane and −0.5% along its normal", "values": {"electron_barrier_eV": 0.22, "hole_barrier_eV": 3.01, "work_of_separation_J_per_m2": 0.57, "shortest_distance_across_A": 2.15, "interface_dipole_eV": 0.75}, "standard_errors": {"electron_barrier_eV": 0.2, "hole_barrier_eV": 0.2, "interface_dipole_eV": 0.2}, "definitions": {"electron_barrier_eV": "The substrate's conduction edge less the Fermi level.", "hole_barrier_eV": "The Fermi level less the substrate's valence edge.", "work_of_separation_J_per_m2": "The energy to part the interface into two relaxed slabs, with the film still strained.", "shortest_distance_across_A": "The shortest distance between an atom of the substrate and one of the film.", "interface_dipole_eV": "How far joining raises the film's levels against the substrate's, from where a common vacuum level puts them.", "standard_errors": "Rough allowances for tied endings, a field in a slab, charge in r²SCAN's bands or a semimetal's gap on the k-mesh. They aren't statistical, and leave out the method's own error."}, "search": ["the learned potential PET-MAD, with D3's dispersion, relaxed 32 placings, and has a work of separation of 0.78 J/m² for this one", "RbYS₂ ends, before relaxing and in one cell of its face, in RbYS, S at 0.4 Å, RbYS at 3.1 Å", "DyH₂ ends, before relaxing and in one cell of its face, in H, Dy at 0.7 Å, H at 1.5 Å, H at 3.0 Å", "the potential has no spin, and was given Y in place of Dy"], "other_endings": [], "bonding": "shortest distance across 2.15 Å (H–Y, the film's atom first); contacts within 1.17 times their covalent radii and 0.7 Å of both atoms' shortest: H–Y 2.8 per nm² at 2.15–2.42 Å, H–Rb 2.1 per nm² at 2.67–2.91 Å, Dy–S 5.5 per nm² at 2.90–3.23 Å, Dy–Rb 1.4 per nm² at 3.50–3.62 Å", "structure": {"cell_A": [[4.047, 8.936, 0.0], [-12.142, 8.936, 0.0], [0.0, 0.0, 44.8]], "symbols": "S Rb Y S S Rb Y S S Rb Y S S Rb Y S S Rb Y S S Rb Y S S Rb Y S S Rb Y S S Rb Y S S Rb Y S S Rb Y S S Rb Y S S Rb Y S S Rb Y S S Rb Y S S Rb Y S S Rb Y S S Rb Y S S Rb Y S S Rb Y S S Rb Y S S Rb Y S S Rb Y S S Rb Y S S Rb Y S S Rb Y S S Rb Y S S Rb Y S H Dy H H Dy H H Dy H H Dy H H Dy H H Dy H H Dy H H Dy H H Dy H H Dy H H Dy H H Dy H H Dy H H Dy H H Dy H H Dy H H Dy H H Dy H H Dy H H Dy H H Dy H H Dy H H Dy H H Dy H H Dy H H Dy H H Dy H H Dy H H Dy H H Dy H H Dy H H Dy H H Dy H H Dy H H Dy H H Dy H H Dy H H Dy H H Dy H H Dy H H Dy H H Dy H H Dy H H Dy H H Dy H H Dy H H Dy H H Dy H", "substrate_atoms": 112, "positions_from_the_learned_potential_A": [[-6.07, 9.47, 6.86], [-8.09, 6.79, 6.82], [-4.05, 11.19, 7.3], [-6.07, 13.1, 7.29], [-4.05, 11.29, 9.94], [-10.12, 8.66, 10.04], [-6.07, 13.2, 10.04], [-8.1, 6.1, 10.26], [-6.07, 13.14, 12.82], [-4.05, 10.54, 13.05], [-8.1, 6.07, 13.05], [-10.12, 7.94, 13.27], [-8.1, 6.04, 15.81], [-6.07, 12.37, 16.04], [-10.12, 7.9, 16.04], [-4.05, 9.77, 16.26], [-10.12, 7.87, 18.8], [-4.05, 14.21, 19.02], [-4.05, 9.74, 19.02], [-6.07, 11.61, 19.25], [-4.05, 9.7, 21.78], [-6.02, 16.03, 21.95], [-6.06, 11.56, 21.98], [-4.03, 13.42, 22.27], [-6.03, 11.51, 24.75], [-8.06, 8.91, 24.96], [-8.1, 13.27, 24.98], [-6.02, 15.03, 26.04], [-2.02, 9.47, 6.86], [-4.04, 6.79, 6.82], [-0.0, 11.19, 7.3], [-2.02, 13.1, 7.29], [0.0, 11.29, 9.94], [-6.07, 8.66, 10.04], [-2.02, 13.2, 10.04], [-4.05, 6.1, 10.26], [-2.02, 13.14, 12.82], [-0.0, 10.54, 13.05], [-4.05, 6.07, 13.05], [-6.07, 7.94, 13.27], [-4.05, 6.04, 15.81], [-2.02, 12.37, 16.04], [-6.07, 7.9, 16.04], [-0.0, 9.77, 16.26], [-6.07, 7.87, 18.8], [-4.05, 5.27, 19.02], [-0.0, 9.74, 19.02], [-2.02, 11.61, 19.25], [0.0, 9.67, 21.81], [-6.07, 7.08, 21.96], [-2.01, 11.52, 21.98], [-4.05, 4.47, 22.23], [-1.98, 11.4, 24.89], [-4.09, 8.85, 24.78], [-3.92, 13.26, 24.96], [-6.07, 6.2, 25.21], [-10.12, 9.47, 6.86], [-8.09, 15.72, 6.82], [-8.1, 11.19, 7.3], [-10.12, 13.1, 7.29], [-8.09, 11.29, 9.94], [2.03, 8.66, 10.04], [-10.12, 13.2, 10.04], [-8.1, 15.04, 10.26], [-10.12, 13.14, 12.82], [-8.1, 10.54, 13.05], [-8.1, 15.01, 13.05], [2.02, 7.94, 13.27], [-8.1, 14.97, 15.81], [-10.12, 12.37, 16.04], [2.02, 7.9, 16.04], [-8.1, 9.77, 16.26], [2.02, 7.87, 18.8], [-8.1, 14.21, 19.02], [-8.1, 9.74, 19.02], [-10.12, 11.61, 19.25], [-8.09, 9.71, 21.82], [1.99, 7.09, 21.97], [-10.11, 11.55, 21.98], [-8.1, 13.5, 22.29], [-10.11, 11.45, 24.78], [-8.06, 17.74, 24.89], [-0.08, 4.29, 24.96], [1.97, 6.05, 25.85], [2.03, 9.47, 6.86], [0.01, 6.79, 6.82], [-0.0, 2.26, 7.3], [-2.02, 4.17, 7.29], [0.0, 2.36, 9.94], [-2.02, 8.66, 10.04], [-2.02, 4.26, 10.04], [-0.0, 6.1, 10.26], [-2.02, 4.2, 12.82], [-0.0, 1.6, 13.05], [-0.0, 6.07, 13.05], [-2.02, 7.94, 13.27], [-0.0, 6.04, 15.81], [-2.02, 3.44, 16.04], [-2.02, 7.9, 16.04], [-0.0, 0.84, 16.26], [-2.02, 7.87, 18.8], [-0.0, 5.27, 19.02], [-0.0, 0.8, 19.02], [-2.02, 2.67, 19.25], [0.0, 0.74, 21.82], [-2.03, 7.07, 21.97], [-2.04, 2.6, 21.99], [-0.0, 4.48, 22.28], [-2.09, 2.53, 24.85], [0.04, 8.86, 24.9], [-4.03, 4.49, 24.92], [-2.0, 6.3, 25.24], [-1.27, 8.93, 37.98], [-2.17, 10.92, 37.07], [-0.03, 10.66, 36.43], [-2.17, 10.91, 34.88], [-0.03, 10.65, 34.13], [-1.27, 8.9, 33.41], [-0.05, 10.65, 31.87], [-1.29, 8.9, 31.13], [-2.17, 10.87, 30.29], [-1.31, 8.91, 28.8], [-2.17, 10.88, 27.98], [0.02, 10.51, 27.4], [-1.61, 5.21, 37.98], [-2.51, 7.2, 37.07], [-0.37, 6.93, 36.43], [-2.51, 7.19, 34.88], [-0.37, 6.93, 34.13], [-1.61, 5.18, 33.41], [-0.39, 6.93, 31.89], [-1.62, 5.18, 31.14], [-2.5, 7.13, 30.31], [-1.62, 5.16, 28.83], [-2.48, 7.1, 28.02], [-0.32, 6.99, 27.66], [-1.95, 1.48, 37.98], [-2.85, 3.47, 37.07], [-0.71, 3.21, 36.43], [-2.84, 3.46, 34.88], [-0.71, 3.2, 34.13], [-1.94, 1.45, 33.41], [-0.72, 3.22, 31.89], [-1.94, 1.47, 31.17], [-2.85, 3.43, 30.35], [-1.88, 1.47, 28.89], [-2.79, 3.35, 28.13], [-0.48, 3.4, 27.22], [1.76, 6.7, 37.98], [0.86, 8.68, 37.07], [3.0, 8.42, 36.43], [0.87, 8.68, 34.88], [3.0, 8.42, 34.13], [1.77, 6.67, 33.41], [3.0, 8.43, 31.9], [1.78, 6.67, 31.18], [0.87, 8.65, 30.45], [1.85, 6.7, 28.94], [0.92, 8.64, 28.3], [3.06, 8.5, 27.45], [-10.72, 11.91, 37.98], [0.52, 4.96, 37.07], [-9.48, 13.64, 36.43], [0.53, 4.95, 34.88], [-9.48, 13.63, 34.13], [-10.71, 11.88, 33.41], [-9.48, 13.63, 31.9], [-10.72, 11.89, 31.17], [0.53, 4.95, 30.46], [-10.7, 11.95, 28.88], [0.55, 5.03, 28.3], [-8.19, 13.19, 27.1], [-11.05, 8.19, 37.98], [0.19, 1.24, 37.07], [-9.82, 9.91, 36.43], [0.19, 1.23, 34.88], [-9.82, 9.91, 34.13], [-11.05, 8.15, 33.41], [-9.83, 9.89, 31.91], [-11.08, 8.16, 31.19], [0.19, 1.2, 30.44], [-7.09, 17.11, 28.9], [0.25, 1.24, 28.28], [-9.8, 9.73, 27.42], [-7.34, 13.4, 37.98], [-8.24, 15.39, 37.07], [-6.11, 15.13, 36.43], [-8.24, 15.38, 34.88], [-6.11, 15.12, 34.13], [-7.34, 13.37, 33.41], [-6.1, 15.11, 31.87], [-7.36, 13.35, 31.2], [-8.24, 15.33, 30.38], [-7.43, 13.24, 29.03], [-8.23, 15.27, 28.11], [-6.17, 15.03, 28.96], [-7.68, 9.68, 37.98], [-8.58, 11.66, 37.07], [-6.44, 11.4, 36.43], [-8.58, 11.66, 34.88], [-6.44, 11.4, 34.13], [-7.68, 9.64, 33.41], [-6.43, 11.38, 31.9], [-7.69, 9.61, 31.22], [-8.58, 11.58, 30.5], [-7.72, 9.55, 28.98], [-8.58, 11.49, 28.33], [-6.51, 11.26, 27.68], [-8.02, 5.95, 37.98], [-8.92, 7.94, 37.07], [-6.78, 7.68, 36.43], [-8.92, 7.93, 34.88], [-6.78, 7.67, 34.13], [-8.02, 5.92, 33.41], [-6.77, 7.63, 31.89], [-7.98, 5.89, 31.16], [-8.94, 7.85, 30.47], [-3.94, 14.79, 28.86], [-8.99, 7.81, 28.29], [-6.9, 7.78, 27.5], [-4.31, 11.17, 37.98], [-5.21, 13.15, 37.07], [-3.07, 12.89, 36.43], [-5.21, 13.14, 34.88], [-3.07, 12.88, 34.13], [-4.31, 11.13, 33.41], [-3.06, 12.87, 31.86], [-4.29, 11.12, 31.14], [-5.22, 13.1, 30.42], [-4.3, 11.15, 28.83], [-5.34, 13.09, 28.23], [-3.36, 12.91, 27.2], [-4.64, 7.44, 37.98], [-5.55, 9.43, 37.07], [-3.41, 9.17, 36.43], [-5.54, 9.42, 34.88], [-3.41, 9.16, 34.13], [-4.64, 7.41, 33.41], [-3.41, 9.14, 31.87], [-4.63, 7.37, 31.13], [-5.54, 9.36, 30.48], [-4.63, 7.34, 28.79], [-5.57, 9.37, 28.33], [-3.48, 9.12, 27.37], [-4.98, 3.72, 37.98], [-5.88, 5.71, 37.07], [-3.74, 5.44, 36.43], [-5.88, 5.7, 34.88], [-3.74, 5.44, 34.13], [-4.98, 3.69, 33.41], [-3.75, 5.41, 31.86], [-0.94, 12.61, 31.09], [-5.88, 5.64, 30.32], [-0.95, 12.61, 28.76], [-5.93, 5.68, 28.02], [-3.84, 5.13, 27.23]], "relaxed_positions_A": [[-6.07, 9.47, 6.86], [-8.09, 6.79, 6.82], [-4.05, 11.19, 7.3], [-6.07, 13.1, 7.29], [-4.05, 11.29, 9.94], [-10.12, 8.66, 10.04], [-6.07, 13.2, 10.04], [-8.1, 6.1, 10.26], [-6.07, 13.14, 12.82], [-4.05, 10.54, 13.05], [-8.1, 6.07, 13.05], [-10.12, 7.94, 13.27], [-8.1, 6.04, 15.81], [-6.07, 12.37, 16.04], [-10.12, 7.9, 16.04], [-4.05, 9.77, 16.26], [-10.12, 7.87, 18.8], [-4.05, 14.21, 19.02], [-4.05, 9.74, 19.02], [-6.07, 11.61, 19.25], [-4.06, 9.7, 21.76], [-6.04, 16.05, 22.0], [-6.07, 11.58, 22.0], [-4.04, 13.45, 22.26], [-6.08, 11.53, 24.72], [-8.07, 8.94, 25.0], [-8.15, 13.28, 25.01], [-6.06, 14.97, 26.15], [-2.02, 9.47, 6.86], [-4.04, 6.79, 6.82], [-0.0, 11.19, 7.3], [-2.02, 13.1, 7.29], [0.0, 11.29, 9.94], [-6.07, 8.66, 10.04], [-2.02, 13.2, 10.04], [-4.05, 6.1, 10.26], [-2.02, 13.14, 12.82], [0.0, 10.54, 13.05], [-4.05, 6.07, 13.05], [-6.07, 7.94, 13.27], [-4.05, 6.04, 15.81], [-2.02, 12.37, 16.04], [-6.07, 7.9, 16.04], [0.0, 9.77, 16.26], [-6.07, 7.87, 18.8], [-4.05, 5.27, 19.02], [0.0, 9.74, 19.02], [-2.02, 11.61, 19.25], [-0.01, 9.67, 21.8], [-6.06, 7.08, 22.0], [-2.02, 11.54, 22.02], [-4.06, 4.48, 22.2], [-2.02, 11.4, 24.83], [-4.12, 8.87, 24.82], [-3.95, 13.23, 24.97], [-6.11, 6.2, 25.21], [-10.12, 9.47, 6.86], [-8.09, 15.72, 6.82], [-8.1, 11.19, 7.3], [-10.12, 13.1, 7.29], [-8.09, 11.29, 9.94], [2.03, 8.66, 10.04], [-10.12, 13.2, 10.04], [-8.1, 15.04, 10.26], [-10.12, 13.14, 12.82], [-8.1, 10.54, 13.05], [-8.1, 15.01, 13.05], [2.02, 7.94, 13.27], [-8.1, 14.97, 15.81], [-10.12, 12.37, 16.04], [2.02, 7.9, 16.04], [-8.1, 9.77, 16.26], [2.02, 7.87, 18.8], [-8.1, 14.21, 19.02], [-8.1, 9.74, 19.02], [-10.12, 11.61, 19.25], [-8.1, 9.7, 21.8], [1.97, 7.1, 22.05], [-10.12, 11.56, 22.01], [-8.11, 13.51, 22.28], [-10.15, 11.47, 24.76], [-8.08, 17.78, 24.93], [-0.11, 4.34, 24.93], [1.94, 6.09, 25.77], [2.03, 9.47, 6.86], [0.01, 6.79, 6.82], [-0.0, 2.26, 7.3], [-2.02, 4.17, 7.29], [0.0, 2.36, 9.94], [-2.02, 8.66, 10.04], [-2.02, 4.26, 10.04], [-0.0, 6.1, 10.26], [-2.02, 4.2, 12.82], [0.0, 1.6, 13.05], [0.0, 6.07, 13.05], [-2.02, 7.94, 13.27], [0.0, 6.04, 15.81], [-2.02, 3.44, 16.04], [-2.02, 7.9, 16.04], [0.0, 0.84, 16.26], [-2.02, 7.87, 18.8], [0.0, 5.27, 19.02], [0.0, 0.8, 19.02], [-2.02, 2.67, 19.25], [-0.0, 0.74, 21.8], [-2.05, 7.08, 22.0], [-2.06, 2.6, 22.02], [-0.02, 4.48, 22.23], [-2.12, 2.55, 24.83], [0.0, 8.88, 24.99], [-4.07, 4.5, 24.93], [-2.03, 6.31, 25.22], [-1.26, 8.95, 37.9], [-2.17, 10.93, 37.0], [-0.03, 10.67, 36.36], [-2.16, 10.93, 34.81], [-0.03, 10.67, 34.06], [-1.26, 8.91, 33.33], [-0.03, 10.66, 31.83], [-1.28, 8.9, 31.08], [-2.17, 10.86, 30.29], [-1.29, 8.9, 28.78], [-2.15, 10.9, 28.02], [0.03, 10.5, 27.4], [-1.6, 5.22, 37.9], [-2.5, 7.21, 37.0], [-0.36, 6.95, 36.36], [-2.5, 7.2, 34.81], [-0.36, 6.94, 34.06], [-1.6, 5.19, 33.33], [-0.36, 6.94, 31.84], [-1.6, 5.2, 31.07], [-2.5, 7.14, 30.3], [-1.56, 5.17, 28.78], [-2.43, 7.09, 28.04], [-0.28, 7.02, 27.58], [-1.94, 1.5, 37.9], [-2.84, 3.49, 37.0], [-0.7, 3.23, 36.36], [-2.84, 3.48, 34.81], [-0.7, 3.22, 34.06], [-1.94, 1.47, 33.33], [-0.7, 3.24, 31.84], [-1.92, 1.5, 31.11], [-2.83, 3.45, 30.33], [-1.85, 1.49, 28.85], [-2.81, 3.35, 28.15], [-0.45, 3.45, 27.15], [1.77, 6.71, 37.9], [0.87, 8.7, 37.0], [3.01, 8.44, 36.36], [0.87, 8.69, 34.81], [3.01, 8.43, 34.06], [1.77, 6.68, 33.33], [3.01, 8.45, 31.85], [1.8, 6.68, 31.12], [0.89, 8.66, 30.46], [1.89, 6.72, 28.9], [0.93, 8.66, 28.35], [3.09, 8.49, 27.46], [-10.71, 11.93, 37.9], [0.53, 4.98, 37.0], [-9.47, 13.65, 36.36], [0.54, 4.97, 34.81], [-9.47, 13.64, 34.06], [-10.71, 11.89, 33.33], [-9.46, 13.64, 31.85], [-10.7, 11.9, 31.1], [0.55, 4.94, 30.42], [-10.66, 11.96, 28.8], [0.59, 5.07, 28.27], [-8.54, 13.21, 27.12], [-11.05, 8.2, 37.9], [0.19, 1.25, 37.0], [-9.81, 9.93, 36.36], [0.2, 1.24, 34.81], [-9.81, 9.92, 34.06], [-11.04, 8.17, 33.33], [-9.82, 9.91, 31.86], [-11.07, 8.2, 31.14], [0.2, 1.21, 30.43], [-7.07, 17.1, 28.83], [0.27, 1.21, 28.31], [-9.77, 9.72, 27.4], [-7.33, 13.41, 37.9], [-8.24, 15.4, 37.0], [-6.1, 15.14, 36.36], [-8.23, 15.39, 34.81], [-6.1, 15.13, 34.06], [-7.33, 13.38, 33.33], [-6.09, 15.12, 31.82], [-7.35, 13.35, 31.14], [-8.22, 15.33, 30.36], [-7.39, 13.27, 28.95], [-8.22, 15.27, 28.14], [-6.14, 15.05, 29.12], [-7.67, 9.69, 37.9], [-8.57, 11.68, 37.0], [-6.44, 11.42, 36.36], [-8.57, 11.67, 34.81], [-6.44, 11.41, 34.06], [-7.67, 9.66, 33.33], [-6.43, 11.39, 31.86], [-7.68, 9.63, 31.15], [-8.57, 11.6, 30.48], [-7.7, 9.53, 28.94], [-8.52, 11.48, 28.35], [-6.48, 11.25, 27.6], [-8.01, 5.97, 37.9], [-8.91, 7.96, 37.0], [-6.77, 7.69, 36.36], [-8.91, 7.95, 34.81], [-6.77, 7.69, 34.06], [-8.01, 5.94, 33.33], [-6.75, 7.65, 31.85], [-7.94, 5.9, 31.12], [-8.92, 7.85, 30.46], [-3.93, 14.8, 28.8], [-8.96, 7.82, 28.32], [-6.9, 7.82, 27.48], [-4.3, 11.18, 37.9], [-5.2, 13.17, 37.0], [-3.06, 12.91, 36.36], [-5.2, 13.16, 34.81], [-3.06, 12.9, 34.06], [-4.3, 11.15, 33.33], [-3.04, 12.87, 31.83], [-4.28, 11.13, 31.09], [-5.19, 13.11, 30.43], [-4.27, 11.13, 28.82], [-5.28, 13.05, 28.29], [-3.33, 12.89, 27.2], [-4.64, 7.46, 37.9], [-5.54, 9.44, 37.0], [-3.4, 9.18, 36.36], [-5.54, 9.44, 34.81], [-3.4, 9.18, 34.06], [-4.64, 7.42, 33.33], [-3.4, 9.15, 31.82], [-4.63, 7.37, 31.07], [-5.52, 9.36, 30.47], [-4.61, 7.35, 28.74], [-5.56, 9.37, 28.35], [-3.44, 9.11, 27.39], [-4.97, 3.73, 37.9], [-5.88, 5.72, 37.0], [-3.74, 5.46, 36.36], [-5.87, 5.71, 34.81], [-3.74, 5.45, 34.06], [-4.97, 3.7, 33.33], [-3.73, 5.42, 31.82], [-0.93, 12.61, 31.04], [-5.86, 5.64, 30.32], [-0.91, 12.62, 28.75], [-5.9, 5.67, 28.05], [-3.83, 5.13, 27.21]], "largest_force_eV_per_A": 0.062}, "notes_on_the_results": {"warnings": ["The Fermi level has reached r²SCAN's own conduction band, whose carriers hold it back, so the barriers are less sure. The edges are read just behind the relaxed atoms.", "The joined cell has rearranged, moving an atom of H in DyH₂ by 1.7 Å, and another search could end elsewhere."]}, "run_times": ["structure search with the learned potential PET-MAD and D3 (256 atoms): 612 s on 16 vCPUs (AMD EPYC).", "r²SCAN+rVV10 potentials and edges of a bulk crystal in our DFT code (4 atoms): 6 s on 16 vCPUs (Intel Xeon).", "HSE06 band edges of a bulk crystal in our DFT code (4 atoms): 7 s on 16 vCPUs (AMD EPYC).", "r²SCAN+rVV10 relaxation of a slab in our DFT code, 3 runs (112 to 256 atoms): 49 to 877 s each on 16 vCPUs (AMD EPYC).", "r²SCAN+rVV10 single point of a slab in our DFT code, 3 runs (112 to 256 atoms): 27 to 442 s each on 16 vCPUs (AMD EPYC)."]}